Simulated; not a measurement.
{"material": "amorphous Si₆₂Mg₃₈ oxide", "family": "silicate, aluminate and oxynitride glasses", "design": {"Al": 0, "Mg": 38, "Sr": 0, "La": 0, "Y": 0, "Sc": 0, "Ta": 0, "Ti": 0, "nitrogen": 0}, "nominal_atomic_percent": {"Si": 23.66, "Mg": 14.5, "O": 61.83}, "method": "One small cell of this glass, which a learned potential quenched from the melt. r²SCAN in the DFT code relaxed the atoms without spin, in a cell whose volume the potential had set, and HSE06 was run on the result. A gap lies between a cell's highest filled and lowest empty levels at Γ, so tail and defect states count. The formation energy is from the elements' crystals and O₂ and N₂ molecules, with no correction. The quench is many orders of magnitude faster than any real melt's, and the glass has no hydrogen or pores, so a deposited film may be denser or lighter. This composition may crystallise or unmix when it is really melted.", "check_against_measurements": "None of these values has been checked against measurements.", "atoms_in_the_cell": {"Mg": 12, "O": 50, "Si": 19}, "shows_crystalline_order": false, "formation_energy_ev_per_atom": -2.927, "r2scan_gap_ev": 4.584, "hse06_gap_ev": 5.701, "relaxation": {"converged": true, "steps": 5, "energy_change_ev": -0.083, "largest_force_left_ev_per_angstrom": 0.028}, "structure_from_the_learned_potential": {"cubic_cell_side_angstrom": 10.278, "positions_angstrom": {"Mg": [[5.187, 5.625, 2.597], [6.027, 9.764, 6.703], [3.961, 5.551, 9.678], [4.627, 2.594, 8.137], [10.143, 0.24, 5.236], [9.862, 2.481, 7.761], [7.907, 6.027, 4.502], [8.535, 8.064, 1.968], [1.054, 5.317, 8.7], [8.184, 4.836, 1.399], [0.721, 9.662, 1.916], [1.688, 0.905, 9.176]], "O": [[1.675, 5.598, 2.817], [0.683, 1.69, 6.297], [7.888, 6.673, 0.717], [9.803, 8.824, 6.447], [0.91, 6.828, 7.457], [6.172, 5.034, 4.252], [3.762, 4.251, 1.922], [4.464, 1.754, 1.253], [6.231, 2.362, 4.786], [7.51, 5.789, 8.465], [4.71, 3.686, 9.758], [1.147, 10.147, 3.796], [0.667, 2.527, 9.416], [9.082, 9.93, 1.562], [5.006, 7.553, 3.832], [6.259, 4.046, 1.6], [8.795, 6.432, 6.256], [5.75, 1.013, 7.971], [2.999, 8.692, 5.007], [0.202, 7.763, 2.243], [6.317, 8.746, 1.904], [7.163, 1.233, 2.532], [6.164, 9.985, 4.431], [2.12, 0.336, 0.762], [7.282, 0.762, 10.231], [6.333, 8.054, 9.519], [8.038, 2.366, 8.25], [4.776, 6.76, 0.889], [3.111, 5.116, 7.949], [4.952, 3.959, 6.461], [1.306, 3.282, 1.571], [8.457, 0.921, 4.867], [9.814, 4.44, 7.63], [2.167, 5.392, 0.151], [7.55, 4.268, 6.22], [0.509, 6.953, 4.739], [7.848, 9.99, 7.764], [5.186, 8.097, 6.413], [3.594, 6.078, 5.465], [3.039, 1.085, 5.178], [9.166, 2.261, 1.218], [9.207, 5.582, 3.089], [4.393, 9.462, 0.416], [2.892, 1.741, 7.755], [0.107, 10.221, 8.632], [7.659, 7.836, 3.809], [2.496, 3.607, 5.844], [9.706, 4.589, 0.212], [3.63, 10.132, 2.877], [8.922, 7.948, 8.886]], "Si": [[0.066, 3.154, 0.484], [3.465, 4.781, 6.433], [7.668, 7.085, 9.462], [6.266, 8.576, 3.547], [8.188, 0.954, 1.298], [5.416, 8.221, 0.598], [7.09, 1.12, 4.14], [2.264, 2.032, 6.277], [2.703, 10.088, 4.22], [3.649, 0.335, 1.314], [4.171, 7.599, 5.304], [9.32, 9.248, 8.01], [4.916, 3.318, 1.044], [2.164, 4.665, 1.584], [0.014, 7.212, 6.238], [7.247, 1.058, 8.62], [8.438, 5.15, 7.271], [0.327, 6.456, 3.182], [6.21, 3.875, 5.373]]}}, "structure_relaxed_by_dft": {"cubic_cell_side_angstrom": 10.278, "positions_angstrom": {"Mg": [[5.16, 5.624, 2.589], [6.04, 9.699, 6.787], [3.95, 5.537, 9.669], [4.635, 2.59, 8.151], [10.137, 0.239, 5.238], [9.854, 2.53, 7.74], [7.916, 6.044, 4.498], [8.546, 8.063, 1.955], [1.013, 5.335, 8.747], [8.2, 4.816, 1.379], [0.725, 9.646, 1.924], [1.671, 0.917, 9.176]], "O": [[1.655, 5.585, 2.811], [0.688, 1.666, 6.325], [7.87, 6.664, 0.723], [9.827, 8.823, 6.468], [0.938, 6.81, 7.441], [6.176, 5.047, 4.243], [3.754, 4.262, 1.923], [4.468, 1.761, 1.243], [6.242, 2.379, 4.768], [7.474, 5.795, 8.465], [4.718, 3.684, 9.766], [1.15, 10.124, 3.809], [0.677, 2.561, 9.379], [9.09, 9.94, 1.576], [5.015, 7.548, 3.821], [6.25, 4.053, 1.608], [8.791, 6.444, 6.264], [5.762, 0.995, 7.991], [3.022, 8.696, 5.018], [0.203, 7.745, 2.216], [6.325, 8.734, 1.898], [7.178, 1.262, 2.526], [6.15, 9.991, 4.408], [2.128, 0.346, 0.767], [7.295, 0.746, 10.228], [6.329, 8.07, 9.513], [8.052, 2.346, 8.259], [4.774, 6.767, 0.873], [3.132, 5.12, 7.939], [4.947, 3.949, 6.442], [1.302, 3.271, 1.552], [8.439, 0.907, 4.882], [9.784, 4.473, 7.656], [2.166, 5.39, 0.154], [7.544, 4.277, 6.214], [0.491, 6.979, 4.721], [7.863, 9.978, 7.77], [5.194, 8.051, 6.418], [3.592, 6.069, 5.444], [3.039, 1.072, 5.197], [9.152, 2.286, 1.167], [9.199, 5.584, 3.078], [4.396, 9.474, 0.411], [2.908, 1.747, 7.761], [0.106, 10.191, 8.683], [7.665, 7.853, 3.801], [2.475, 3.605, 5.858], [9.736, 4.619, 0.202], [3.63, 10.137, 2.881], [8.924, 7.922, 8.895]], "Si": [[0.07, 3.168, 0.456], [3.457, 4.778, 6.426], [7.655, 7.081, 9.467], [6.267, 8.584, 3.537], [8.202, 0.969, 1.287], [5.414, 8.228, 0.599], [7.086, 1.121, 4.135], [2.262, 2.023, 6.29], [2.705, 10.087, 4.227], [3.651, 0.343, 1.32], [4.181, 7.587, 5.295], [9.333, 9.237, 8.028], [4.908, 3.33, 1.053], [2.149, 4.653, 1.58], [0.019, 7.212, 6.247], [7.264, 1.049, 8.623], [8.415, 5.165, 7.276], [0.319, 6.451, 3.171], [6.207, 3.885, 5.363]]}}, "run_times": ["a learned potential's quench at 7 K/ps in LAMMPS, 4 melts to a run, 4 runs (398 to 401 atoms): 5,497 to 5,603 s each on 4 vCPUs (AMD EPYC).", "a learned potential's quench of 6 small cells in LAMMPS (81 atoms): 193 s on 4 vCPUs (AMD EPYC).", "r²SCAN relaxation, 6 runs (79 to 81 atoms): 34 to 77 s each on 16 vCPUs (Intel Xeon).", "r²SCAN single point, 6 runs (79 to 81 atoms): 8 to 13 s each on 16 vCPUs (Intel Xeon).", "HSE06 single point, 6 runs (79 to 81 atoms): 16 to 36 s each on 16 vCPUs (Intel Xeon)."]}